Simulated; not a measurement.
{"formula": "Os2NBr8", "space_group": "P-1", "property": "effective masses", "method": {"name": "r²SCAN+rVV10 without spin–orbit coupling or phonons, as the bare bands' conductivity masses, averaged over each edge's carriers at 300 K", "program": "The DFT code and BoltzTraP2 26.3.1"}, "notes": ["A carrier's mass is the harmonic mean over directions.", "The distance to the next band is the least at one k-point, among the states within 0.1 eV of the edge.", "Spin–orbit coupling on its heavy atoms can change the masses markedly.", "The moments are held in their order, which a real crystal may have lost at 300 K. Another order, even of nearly the same energy, can halve or double a heavy mass.", "The remaining notes are on the crystal's structure and ground state.", "Without a U, the gap in r²SCAN+rVV10 of a compound with moments on an open d shell can be several times too narrow.", "The magnetic orders were compared without spin–orbit coupling, which is strong on Os, and can change which is lowest.", "r²SCAN+rVV10 can choose the wrong magnetic order, or give one to a crystal that really has none."], "caution": "Some of these results are doubtful; see the notes after them.", "values": {"electron_mass_mₑ": 6.9, "electron_masses_by_direction_mₑ": {"at 13° from [1−10]": 3.6, "at 15° from [11−1]": 11, "at 14° from [111]": 15}, "electron_density_of_states_mass_mₑ": 5.8, "effective_density_of_conduction_states_at_300_K_per_cm3": 3.5e+20, "distance_to_the_next_conduction_band_of_its_spin_eV": 0.21, "hole_mass_mₑ": 2.4, "hole_masses_by_direction_mₑ": {"at 17° from [1−10]": 1.3, "at 10° from [10−1]": 2.7, "at 4° from [111]": 9.0}, "hole_density_of_states_mass_mₑ": 3.2, "effective_density_of_valence_states_at_300_K_per_cm3": 1.4e+20, "distance_to_the_next_valence_band_of_its_spin_eV": 0.03}, "structure": {"cell": {"a": 6.584, "b": 6.857, "c": 6.613, "alpha": 91.44, "beta": 84.08, "gamma": 82.62}, "sites": [["Os", "2i", 0.0486, 0.2311, 0.087], ["N", "1a", 0, 0, 0], ["Br", "2i", 0.1177, 0.5878, 0.2023], ["Br", "2i", 0.2164, 0.1162, 0.3814], ["Br", "2i", 0.2868, 0.6979, 0.7098], ["Br", "2i", 0.3768, 0.2082, 0.8749]], "relaxed_in": "r²SCAN+rVV10", "starting_structure": "a guess, made by putting other elements into another crystal's structure, and relaxing or resizing it with learned potentials"}, "ground_state": {"method": "r²SCAN+rVV10", "program": "dft", "energy_above_hull_meV_per_atom": 1, "magnetic_order": "antiferromagnetic"}, "notes_on_the_results": {"notes": ["The gap of these bands, 0.16 eV, is well under HSE06's, 0.74, so their edges may be other states than the real ones, or have other shapes.", "The magnetic cell is twice as large as the crystal's primitive cell. That folds the bands, so the next band can be the same one, brought from another wavevector."], "on_the_method": {"known_error": "We have no test on magnets or on bands as narrow as its electrons', whose masses depend strongly on the functional, and whose real carriers often hop as small polarons."}}, "run_times": {"this_property": ["r²SCAN+rVV10 single point with band energies, 5 runs (22 atoms, 72 k-points, spin-polarised): from 62 s (bands at 50 k-points) to 3.2 min (bands at 320 k-points) on 16 vCPUs (Intel Xeon), summing to 9.4 min.", "BoltzTraP2, band interpolation and Boltzmann transport (22 atoms, 16 bands, 568 irreducible k-points): 7 s on 4 vCPUs (Intel Xeon).", "Together these used 2.5 vCPU-hours."]}}